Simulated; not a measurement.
{"formula": "Y7AgS5", "space_group": "Cmcm", "property": "Bader charges", "method": {"name": "r²SCAN, with Bader's analysis of an all-electron density by linearised augmented plane waves (LAPW), on the structure that was relaxed by PAW", "program": "The DFT code, after a first analysis in the DFT code", "known_error": "LAPW is used since a first analysis by PAW showed a very flat density between the atoms. There a small change of the density can create, remove or multiply the electrons outside the atoms, and the DFT code warns that even a small error or strain can change an atom's charge by over 1 e. We give no figure for LAPW's own error, and these values are for one functional, one volume and one k-mesh, and for its default basis. A larger basis can still change or remove a faint maximum."}, "notes": ["Sites are numbered by element in the order of the structure's list, and are given only where an element's atoms differ by 0.05 e or more.", "A Bader charge is not an oxidation state: in a salt it's usually smaller, and in an alloy it also counts how the atoms share the space.", "Our own script averages the atoms' charges, and gives any maximum of the density on a bond between two like atoms of a non-metal or metalloid to those atoms.", "Electrons between the atoms, as in an electride, count as an atom's unless the density has a maximum there."], "structure": {"cell": {"a": 3.912, "b": 12.889, "c": 23.602}, "sites": [["Ag", "4c", 0, 0.2033, 0.25], ["Y", "4c", 0, 0.5272, 0.25], ["Y", "8f", 0, 0.0903, 0.1094], ["Y", "8f", 0, 0.183, 0.6746], ["Y", "8f", 0, 0.3632, 0.0365], ["S", "4a", 0, 0, 0], ["S", "8f", 0, 0.2746, 0.5699], ["S", "8f", 0, 0.4532, 0.1402]], "relaxed_in": "r²SCAN", "starting_structure": "a guess, made by putting other elements into another crystal's structure, and relaxing or resizing it with learned potentials"}, "values": {"mean_charges_e": {"Ag": -2.4, "Y": 1.58, "S": -1.73}, "charges_of_unlike_sites_e": {"Y1": 1.43, "Y2": 1.67, "Y3": 1.39, "Y4": 1.75, "S1": -1.66, "S2": -1.72, "S3": -1.77}, "mean_basin_volumes_Å3": {"Ag": 40.4, "Y": 17.4, "S": 27.1}}, "ground_state": {"method": "r²SCAN", "program": "dft", "energy_above_hull_meV_per_atom": 2, "magnetic_order": "none"}, "notes_on_the_results": {"notes": ["LAPW finds no maxima of the density that belong to no atom, but a small change of the density could create some.", "A run by PAW on the same build, with a cutoff of 700 eV, has no electrons outside the atoms, and the same charges within 0.01 e."]}, "run_times": {"this_property": ["r²SCAN single point with Bader charges (26 atoms, 216 k-points): 45 s on 16 vCPUs (AMD EPYC).", "r²SCAN all-electron LAPW single point with Bader charges (26 atoms, 216 k-points): 11 min on 4 vCPUs (Intel Xeon).", "r²SCAN single point with Bader charges (26 atoms, 216 k-points, 700 eV cutoff): 1.8 min on 4 vCPUs (Intel Xeon).", "Together these used 63 vCPU-minutes."]}}